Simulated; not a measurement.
{"series": "Thermal ALD on CoSi₂(110) from Co(tmeda)Cl2", "what_changes": "the co-reactant", "about": "These values are gathered from the members' own records, and the series may have further members that aren't given here. A pair of members is compared in the methods that have both. The methods disagree on it if two put it in opposite orders, each by more than any stated margin, and it's otherwise too close to tell if one is within that margin. Signs are counted likewise. A percentage is null where the mean size is within the margin. Agreement between methods doesn't show that they're right.", "quantities": [{"quantity": "the lowest temperature at which the film grows, limited or not, in K", "methods_and_checks": ["Our own mean-field simulations of thermal ALD on one face of the film, every 25 °C from 50 to 650 °C, with rate constants from plane-wave DFT: rev-vdW-DF2's structures and vibrations, and each functional's single points. The model has only the film's own surface and buries free carbon only where a quantity says so, so it can miss the decomposition that ends a real window. It assumes that by-products never return, so that an uphill cycle can run, that a dose of Si or B limits itself, and that just one layer of a compound film can react in a cycle, and mixes freely. It also assumes that H and a co-reactant's own species don't crowd the precursor's, though in DFT's layers they do. Many windows rest on that, so a note gives rev-vdW-DF2's value with shared crowding where it differs. Each cycle has its own list of steps, whose choice can change a carbon-bearing precursor's growth hundreds of times, and decide whether there is any. A full layer can jam, since a step's products need their whole size in it, which can give a false lack of growth. Growth counts as the film's where it's near its composition, the precursor doesn't go on depositing with its residues, and no one foreign solid stays favoured, with over one atom a nm² of its foreign elements on the face, through all the doses (in unlimited growth, the precursor's) of the last cycle, or of most of the last ones where they swing. One usually is after some dose, so a real film may be impure. Growth doesn't count as self-limited where a longer dose of the precursor, or of a co-reactant with Al or Zn, was found to raise the deposit steeply, to several layers. All four functionals put every checked deposition from a halide, a carbonyl or RuO4 too far uphill, by about half of its enthalpy's mean size, so a lack of growth, or etching, may be false even where they agree. This model missed our pass mark against published processes (70% of each outcome right, and temperatures within 50 K, better than guessing their median and 75% in order). So did an earlier version, whose cases guided its changes. It ran at its own doses, on flat faces, and is fitted to no case, but wasn't built blind to any. Growth counted, self-limited or not, at any temperature that the paper tried, unless one foreign solid stayed favoured. The figures are rev-vdW-DF2's. Its new cases are too few for a pass. Of 6 processes that grew the metal, it grew it in 3, but all of those are just old cases with one more dose. In 6 that grew an oxide or a nitride, it grew no metal, but nothing else either. For 7 precursors, its temperatures of decomposition were a mean 219 K from the published ones (42% of the absolute temperature; +162 K with its sign), or 120 K (23%; +40 K) if their carbon can become graphite, against 85 K for guessing their median. Many of the published ones are only upper bounds, and one is disputed. On the old cases, which are no test of the changes, it grew the metal in 19 of the 24 that did (RPBE in 4, and rev-vdW-DF2 in 2 if every adsorbate crowds every other), and wrongly in 3 of the 11 that didn't. It was off by 78 K (16%; +58 K) in 18 lowest reported temperatures of growth, against 47 K for guessing, and by 267 K (50%; +255 K) in 8 of decomposition, or 126 K (24%; +37 K) with graphite, against 86 K. Temperatures outside 50 to 650 °C count as those ends, and without graphite 9 of the 15 precursors didn't decompose below 650 °C. Most of the processes that grew the metal burn the ligands of Ru, Rh or Ir, and none confirms the model's growth from a chloride, or of a silicide or an aluminide. The model also missed our pass mark on published processes for Co, Cu, Ni, Pt, W and four nitrides, with no silicide or aluminide among them. They were listed beforehand, but the model was then changed after runs on closely related cycles, and a few weren't calculated. In rev-vdW-DF2 it grew the metal in 13 of 15 that did (7 if every adsorbate crowds every other, and 4 in RPBE), though two of those were only a Cu precursor's own decomposition. The count stayed at 13 until more of nitrogen's steps were added, which made it 14, but that came after these results had been seen, so the gain is no test. It grew the metal in just 2 of 12 more that had been set aside as poorer tests. It grew a conducting nitride in 2 of 10 that did, and only from 450 °C. Of 28 that gave an oxide, another nitride or nothing, it wrongly grew the conductor in 11 (4 with that crowding), and nothing in 14. With O₂ or O₃ as the only co-reactant, all 12 processes of Co, Cu, Ni and W really gave oxides, but it gave the metal in 7. It was off by a mean 122 K (23% of the absolute temperature; +89 K with its sign) in 11 lowest reported temperatures of growth, most of all on the nitrides, against 79 K for guessing their median. In 11 temperatures of decomposition, many only bounds and none on Cu or Ni, it was off by 264 K (51%; +264 K), or 135 K (26%; +84 K) with graphite, against 66 K. Those figures count as 650 °C the 2 that didn't grow below that, and the 7 that didn't decompose (1 with graphite)."], "members": [{"member": "Si2Cl6 and then H2", "note": "None up to 923 K in rev-vdW-DF2, r²SCAN+rVV10, optB88-vdW and RPBE. Any metal from the precursor by itself grows at this compound face's rates, though it would soon cover the face, so such growth may be false. The precursor's carbon has no sink in the model's main runs, so any that stays shuts the face, and limits the growth by assumption. A lack of deposition by the precursor alone, or a window's upper end, is therefore no sign that it's stable. In the other limit, if its carbon can also become graphite with no barrier, which may be too easy, the precursor alone first goes on depositing at 400 °C in rev-vdW-DF2."}, {"member": "Si2H6", "note": "None up to 923 K in r²SCAN+rVV10 and RPBE. How much of it would form wasn't calculated. Any metal from the precursor by itself grows at this compound face's rates, though it would soon cover the face, so such growth may be false. The precursor's carbon has no sink in the model's main runs, so any that stays shuts the face, and limits the growth by assumption. A lack of deposition by the precursor alone, or a window's upper end, is therefore no sign that it's stable. In the other limit, if its carbon can also become graphite with no barrier, which may be too easy, the precursor alone first goes on depositing at 400 °C in rev-vdW-DF2. In rev-vdW-DF2 at 225 to 400 °C a dose converts or removes nearly all of the main solid in the one layer within reach, so with a deeper reach it might go on. Near or below the simulated amounts of SiCl*, DFT's layers rebuild the face or react, so their saturation is unsure, and a real face may go on reacting."}, {"member": "Si3H8", "note": "None up to 923 K in r²SCAN+rVV10 and RPBE. How much of it would form wasn't calculated. Any metal from the precursor by itself grows at this compound face's rates, though it would soon cover the face, so such growth may be false. The precursor's carbon has no sink in the model's main runs, so any that stays shuts the face, and limits the growth by assumption. A lack of deposition by the precursor alone, or a window's upper end, is therefore no sign that it's stable. In the other limit, if its carbon can also become graphite with no barrier, which may be too easy, the precursor alone first goes on depositing at 400 °C in rev-vdW-DF2. In rev-vdW-DF2 at 225 to 400 °C a dose converts or removes nearly all of the main solid in the one layer within reach, so with a deeper reach it might go on. Near or below the simulated amounts of SiCl*, DFT's layers rebuild the face or react, so their saturation is unsure, and a real face may go on reacting."}, {"member": "SiCl4 and then H2", "note": "None up to 923 K in rev-vdW-DF2, r²SCAN+rVV10, optB88-vdW and RPBE. Any metal from the precursor by itself grows at this compound face's rates, though it would soon cover the face, so such growth may be false. The precursor's carbon has no sink in the model's main runs, so any that stays shuts the face, and limits the growth by assumption. A lack of deposition by the precursor alone, or a window's upper end, is therefore no sign that it's stable. In the other limit, if its carbon can also become graphite with no barrier, which may be too easy, the precursor alone first goes on depositing at 400 °C in rev-vdW-DF2."}, {"member": "SiH2Cl2", "note": "None up to 923 K in r²SCAN+rVV10 and RPBE. With shared crowding, 648 K. How much of it would form wasn't calculated. Any metal from the precursor by itself grows at this compound face's rates, though it would soon cover the face, so such growth may be false. The precursor's carbon has no sink in the model's main runs, so any that stays shuts the face, and limits the growth by assumption. A lack of deposition by the precursor alone, or a window's upper end, is therefore no sign that it's stable. In the other limit, if its carbon can also become graphite with no barrier, which may be too easy, the precursor alone first goes on depositing at 400 °C in rev-vdW-DF2. Growth counts as self-limited at 600 to 650 °C in optB88-vdW, though it's unlimited at a lower temperature. Only thresholds tell the two apart, so it may still rise in step with the dose. Near or below the simulated amounts of SiCl*, DFT's layers rebuild the face or react, so their saturation is unsure, and a real face may go on reacting."}, {"member": "SiH2I2", "note": "None up to 923 K in r²SCAN+rVV10 and RPBE. How much of it would form wasn't calculated. Any metal from the precursor by itself grows at this compound face's rates, though it would soon cover the face, so such growth may be false. The precursor's carbon has no sink in the model's main runs, so any that stays shuts the face, and limits the growth by assumption. A lack of deposition by the precursor alone, or a window's upper end, is therefore no sign that it's stable. In the other limit, if its carbon can also become graphite with no barrier, which may be too easy, the precursor alone first goes on depositing at 400 °C in rev-vdW-DF2. At 250 to 300 °C in optB88-vdW the cycles don't settle, but swing, and their mean is given. Such swings need the model's uniform layer, and may not be real."}, {"member": "SiH3CH3", "note": "None up to 923 K in rev-vdW-DF2, r²SCAN+rVV10, optB88-vdW and RPBE. How much of it would form wasn't calculated. Any metal from the precursor by itself grows at this compound face's rates, though it would soon cover the face, so such growth may be false. The precursor's carbon has no sink in the model's main runs, so any that stays shuts the face, and limits the growth by assumption. A lack of deposition by the precursor alone, or a window's upper end, is therefore no sign that it's stable. In the other limit, if its carbon can also become graphite with no barrier, which may be too easy, the precursor alone first goes on depositing at 400 °C in rev-vdW-DF2. In rev-vdW-DF2 at 275 to 400 °C a dose converts or removes nearly all of the main solid in the one layer within reach, so with a deeper reach it might go on."}, {"member": "SiH3Cl", "note": "None up to 923 K in r²SCAN+rVV10 and RPBE. How much of it would form wasn't calculated. Any metal from the precursor by itself grows at this compound face's rates, though it would soon cover the face, so such growth may be false. The precursor's carbon has no sink in the model's main runs, so any that stays shuts the face, and limits the growth by assumption. A lack of deposition by the precursor alone, or a window's upper end, is therefore no sign that it's stable. In the other limit, if its carbon can also become graphite with no barrier, which may be too easy, the precursor alone first goes on depositing at 400 °C in rev-vdW-DF2. In rev-vdW-DF2 at 225 to 400 °C a dose converts or removes nearly all of the main solid in the one layer within reach, so with a deeper reach it might go on."}, {"member": "SiH3N(CH3)2", "note": "None up to 923 K in rev-vdW-DF2, r²SCAN+rVV10, optB88-vdW and RPBE. With shared crowding, 698 K. How much of it would form wasn't calculated. Any metal from the precursor by itself grows at this compound face's rates, though it would soon cover the face, so such growth may be false. The precursor's carbon has no sink in the model's main runs, so any that stays shuts the face, and limits the growth by assumption. A lack of deposition by the precursor alone, or a window's upper end, is therefore no sign that it's stable. In the other limit, if its carbon can also become graphite with no barrier, which may be too easy, the precursor alone first goes on depositing at 400 °C in rev-vdW-DF2. In rev-vdW-DF2 at 225 to 400 °C a dose converts or removes nearly all of the main solid in the one layer within reach, so with a deeper reach it might go on."}, {"member": "SiH4", "note": "None up to 923 K in r²SCAN+rVV10 and RPBE. With shared crowding, none. How much of it would form wasn't calculated. Any metal from the precursor by itself grows at this compound face's rates, though it would soon cover the face, so such growth may be false. The precursor's carbon has no sink in the model's main runs, so any that stays shuts the face, and limits the growth by assumption. A lack of deposition by the precursor alone, or a window's upper end, is therefore no sign that it's stable. In the other limit, if its carbon can also become graphite with no barrier, which may be too easy, the precursor alone first goes on depositing at 400 °C in rev-vdW-DF2. In rev-vdW-DF2 at 225 to 400 °C a dose converts or removes nearly all of the main solid in the one layer within reach, so with a deeper reach it might go on. Near or below the simulated amounts of SiCl*, DFT's layers rebuild the face or react, so their saturation is unsure, and a real face may go on reacting."}, {"member": "SiH4 and then H2", "note": "None up to 923 K in RPBE. How much of it would form wasn't calculated. Any metal from the precursor by itself grows at this compound face's rates, though it would soon cover the face, so such growth may be false. The precursor's carbon has no sink in the model's main runs, so any that stays shuts the face, and limits the growth by assumption. A lack of deposition by the precursor alone, or a window's upper end, is therefore no sign that it's stable. In the other limit, if its carbon can also become graphite with no barrier, which may be too easy, the precursor alone first goes on depositing at 400 °C in rev-vdW-DF2. Growth counts as self-limited at 625 to 650 °C in optB88-vdW, though it's unlimited at a lower temperature. Only thresholds tell the two apart, so it may still rise in step with the dose. In rev-vdW-DF2 at 225 to 400 °C a dose converts or removes nearly all of the main solid in the one layer within reach, so with a deeper reach it might go on. Near or below the simulated amounts of SiCl*, DFT's layers rebuild the face or react, so their saturation is unsure, and a real face may go on reacting."}, {"member": "SiHCl3 and then H2", "note": "None up to 923 K in rev-vdW-DF2, r²SCAN+rVV10, optB88-vdW and RPBE. Any metal from the precursor by itself grows at this compound face's rates, though it would soon cover the face, so such growth may be false. The precursor's carbon has no sink in the model's main runs, so any that stays shuts the face, and limits the growth by assumption. A lack of deposition by the precursor alone, or a window's upper end, is therefore no sign that it's stable. In the other limit, if its carbon can also become graphite with no barrier, which may be too easy, the precursor alone first goes on depositing at 400 °C in rev-vdW-DF2. Up to 400 °C the film is etched as CoCl2 in only some functionals (275 to 400 °C in RPBE), so that may be their error. At 275 °C that gas's vapour pressure is about 1e-2 Pa in rev-vdW-DF2, 1e-6 Pa in r²SCAN+rVV10, 1e-3 Pa in optB88-vdW and 1e8 Pa in RPBE."}]}, {"quantity": "the width of the film's window of self-limited growth up to 400 °C, in K (25 for each temperature in it)", "methods_and_checks": ["Our own mean-field simulations of thermal ALD on one face of the film, every 25 °C from 50 to 650 °C, with rate constants from plane-wave DFT: rev-vdW-DF2's structures and vibrations, and each functional's single points. The model has only the film's own surface and buries free carbon only where a quantity says so, so it can miss the decomposition that ends a real window. It assumes that by-products never return, so that an uphill cycle can run, that a dose of Si or B limits itself, and that just one layer of a compound film can react in a cycle, and mixes freely. It also assumes that H and a co-reactant's own species don't crowd the precursor's, though in DFT's layers they do. Many windows rest on that, so a note gives rev-vdW-DF2's value with shared crowding where it differs. Each cycle has its own list of steps, whose choice can change a carbon-bearing precursor's growth hundreds of times, and decide whether there is any. A full layer can jam, since a step's products need their whole size in it, which can give a false lack of growth. Growth counts as the film's where it's near its composition, the precursor doesn't go on depositing with its residues, and no one foreign solid stays favoured, with over one atom a nm² of its foreign elements on the face, through all the doses (in unlimited growth, the precursor's) of the last cycle, or of most of the last ones where they swing. One usually is after some dose, so a real film may be impure. Growth doesn't count as self-limited where a longer dose of the precursor, or of a co-reactant with Al or Zn, was found to raise the deposit steeply, to several layers. All four functionals put every checked deposition from a halide, a carbonyl or RuO4 too far uphill, by about half of its enthalpy's mean size, so a lack of growth, or etching, may be false even where they agree. This model missed our pass mark against published processes (70% of each outcome right, and temperatures within 50 K, better than guessing their median and 75% in order). So did an earlier version, whose cases guided its changes. It ran at its own doses, on flat faces, and is fitted to no case, but wasn't built blind to any. Growth counted, self-limited or not, at any temperature that the paper tried, unless one foreign solid stayed favoured. The figures are rev-vdW-DF2's. Its new cases are too few for a pass. Of 6 processes that grew the metal, it grew it in 3, but all of those are just old cases with one more dose. In 6 that grew an oxide or a nitride, it grew no metal, but nothing else either. For 7 precursors, its temperatures of decomposition were a mean 219 K from the published ones (42% of the absolute temperature; +162 K with its sign), or 120 K (23%; +40 K) if their carbon can become graphite, against 85 K for guessing their median. Many of the published ones are only upper bounds, and one is disputed. On the old cases, which are no test of the changes, it grew the metal in 19 of the 24 that did (RPBE in 4, and rev-vdW-DF2 in 2 if every adsorbate crowds every other), and wrongly in 3 of the 11 that didn't. It was off by 78 K (16%; +58 K) in 18 lowest reported temperatures of growth, against 47 K for guessing, and by 267 K (50%; +255 K) in 8 of decomposition, or 126 K (24%; +37 K) with graphite, against 86 K. Temperatures outside 50 to 650 °C count as those ends, and without graphite 9 of the 15 precursors didn't decompose below 650 °C. Most of the processes that grew the metal burn the ligands of Ru, Rh or Ir, and none confirms the model's growth from a chloride, or of a silicide or an aluminide. The model also missed our pass mark on published processes for Co, Cu, Ni, Pt, W and four nitrides, with no silicide or aluminide among them. They were listed beforehand, but the model was then changed after runs on closely related cycles, and a few weren't calculated. In rev-vdW-DF2 it grew the metal in 13 of 15 that did (7 if every adsorbate crowds every other, and 4 in RPBE), though two of those were only a Cu precursor's own decomposition. The count stayed at 13 until more of nitrogen's steps were added, which made it 14, but that came after these results had been seen, so the gain is no test. It grew the metal in just 2 of 12 more that had been set aside as poorer tests. It grew a conducting nitride in 2 of 10 that did, and only from 450 °C. Of 28 that gave an oxide, another nitride or nothing, it wrongly grew the conductor in 11 (4 with that crowding), and nothing in 14. With O₂ or O₃ as the only co-reactant, all 12 processes of Co, Cu, Ni and W really gave oxides, but it gave the metal in 7. It was off by a mean 122 K (23% of the absolute temperature; +89 K with its sign) in 11 lowest reported temperatures of growth, most of all on the nitrides, against 79 K for guessing their median. In 11 temperatures of decomposition, many only bounds and none on Cu or Ni, it was off by 264 K (51%; +264 K), or 135 K (26%; +84 K) with graphite, against 66 K. Those figures count as 650 °C the 2 that didn't grow below that, and the 7 that didn't decompose (1 with graphite)."], "members": [{"member": "Si2Cl6 and then H2", "note": "Any metal from the precursor by itself grows at this compound face's rates, though it would soon cover the face, so such growth may be false. The precursor's carbon has no sink in the model's main runs, so any that stays shuts the face, and limits the growth by assumption. A lack of deposition by the precursor alone, or a window's upper end, is therefore no sign that it's stable. In the other limit, if its carbon can also become graphite with no barrier, which may be too easy, the precursor alone first goes on depositing at 400 °C in rev-vdW-DF2.", "rev-vdW-DF2": 0.0, "optB88-vdW": 0.0, "RPBE": 0.0}, {"member": "Si2H6", "note": "With shared crowding, 25 K. Any metal from the precursor by itself grows at this compound face's rates, though it would soon cover the face, so such growth may be false. The precursor's carbon has no sink in the model's main runs, so any that stays shuts the face, and limits the growth by assumption. A lack of deposition by the precursor alone, or a window's upper end, is therefore no sign that it's stable. In the other limit, if its carbon can also become graphite with no barrier, which may be too easy, the precursor alone first goes on depositing at 400 °C in rev-vdW-DF2. In rev-vdW-DF2 at 225 to 400 °C a dose converts or removes nearly all of the main solid in the one layer within reach, so with a deeper reach it might go on. Near or below the simulated amounts of SiCl*, DFT's layers rebuild the face or react, so their saturation is unsure, and a real face may go on reacting.", "RPBE": 0.0}, {"member": "Si3H8", "note": "With shared crowding, 25 K. Any metal from the precursor by itself grows at this compound face's rates, though it would soon cover the face, so such growth may be false. The precursor's carbon has no sink in the model's main runs, so any that stays shuts the face, and limits the growth by assumption. A lack of deposition by the precursor alone, or a window's upper end, is therefore no sign that it's stable. In the other limit, if its carbon can also become graphite with no barrier, which may be too easy, the precursor alone first goes on depositing at 400 °C in rev-vdW-DF2. In rev-vdW-DF2 at 225 to 400 °C a dose converts or removes nearly all of the main solid in the one layer within reach, so with a deeper reach it might go on. Near or below the simulated amounts of SiCl*, DFT's layers rebuild the face or react, so their saturation is unsure, and a real face may go on reacting.", "RPBE": 0.0}, {"member": "SiCl4 and then H2", "note": "Any metal from the precursor by itself grows at this compound face's rates, though it would soon cover the face, so such growth may be false. The precursor's carbon has no sink in the model's main runs, so any that stays shuts the face, and limits the growth by assumption. A lack of deposition by the precursor alone, or a window's upper end, is therefore no sign that it's stable. In the other limit, if its carbon can also become graphite with no barrier, which may be too easy, the precursor alone first goes on depositing at 400 °C in rev-vdW-DF2.", "rev-vdW-DF2": 0.0, "optB88-vdW": 0.0, "RPBE": 0.0}, {"member": "SiH2Cl2", "note": "With shared crowding, 50 K. Any metal from the precursor by itself grows at this compound face's rates, though it would soon cover the face, so such growth may be false. The precursor's carbon has no sink in the model's main runs, so any that stays shuts the face, and limits the growth by assumption. A lack of deposition by the precursor alone, or a window's upper end, is therefore no sign that it's stable. In the other limit, if its carbon can also become graphite with no barrier, which may be too easy, the precursor alone first goes on depositing at 400 °C in rev-vdW-DF2. Growth counts as self-limited at 600 to 650 °C in optB88-vdW, though it's unlimited at a lower temperature. Only thresholds tell the two apart, so it may still rise in step with the dose. Near or below the simulated amounts of SiCl*, DFT's layers rebuild the face or react, so their saturation is unsure, and a real face may go on reacting.", "RPBE": 0.0}, {"member": "SiH2I2", "note": "Any metal from the precursor by itself grows at this compound face's rates, though it would soon cover the face, so such growth may be false. The precursor's carbon has no sink in the model's main runs, so any that stays shuts the face, and limits the growth by assumption. A lack of deposition by the precursor alone, or a window's upper end, is therefore no sign that it's stable. In the other limit, if its carbon can also become graphite with no barrier, which may be too easy, the precursor alone first goes on depositing at 400 °C in rev-vdW-DF2. At 250 to 300 °C in optB88-vdW the cycles don't settle, but swing, and their mean is given. Such swings need the model's uniform layer, and may not be real.", "RPBE": 0.0}, {"member": "SiH3CH3", "note": "With shared crowding, 25 K. Any metal from the precursor by itself grows at this compound face's rates, though it would soon cover the face, so such growth may be false. The precursor's carbon has no sink in the model's main runs, so any that stays shuts the face, and limits the growth by assumption. A lack of deposition by the precursor alone, or a window's upper end, is therefore no sign that it's stable. In the other limit, if its carbon can also become graphite with no barrier, which may be too easy, the precursor alone first goes on depositing at 400 °C in rev-vdW-DF2. In rev-vdW-DF2 at 275 to 400 °C a dose converts or removes nearly all of the main solid in the one layer within reach, so with a deeper reach it might go on.", "rev-vdW-DF2": 0.0, "optB88-vdW": 0.0, "RPBE": 0.0}, {"member": "SiH3Cl", "note": "Any metal from the precursor by itself grows at this compound face's rates, though it would soon cover the face, so such growth may be false. The precursor's carbon has no sink in the model's main runs, so any that stays shuts the face, and limits the growth by assumption. A lack of deposition by the precursor alone, or a window's upper end, is therefore no sign that it's stable. In the other limit, if its carbon can also become graphite with no barrier, which may be too easy, the precursor alone first goes on depositing at 400 °C in rev-vdW-DF2. In rev-vdW-DF2 at 225 to 400 °C a dose converts or removes nearly all of the main solid in the one layer within reach, so with a deeper reach it might go on.", "RPBE": 0.0}, {"member": "SiH3N(CH3)2", "note": "Any metal from the precursor by itself grows at this compound face's rates, though it would soon cover the face, so such growth may be false. The precursor's carbon has no sink in the model's main runs, so any that stays shuts the face, and limits the growth by assumption. A lack of deposition by the precursor alone, or a window's upper end, is therefore no sign that it's stable. In the other limit, if its carbon can also become graphite with no barrier, which may be too easy, the precursor alone first goes on depositing at 400 °C in rev-vdW-DF2. In rev-vdW-DF2 at 225 to 400 °C a dose converts or removes nearly all of the main solid in the one layer within reach, so with a deeper reach it might go on.", "rev-vdW-DF2": 0.0, "optB88-vdW": 0.0, "RPBE": 0.0}, {"member": "SiH4", "note": "With shared crowding, 0 K. Any metal from the precursor by itself grows at this compound face's rates, though it would soon cover the face, so such growth may be false. The precursor's carbon has no sink in the model's main runs, so any that stays shuts the face, and limits the growth by assumption. A lack of deposition by the precursor alone, or a window's upper end, is therefore no sign that it's stable. In the other limit, if its carbon can also become graphite with no barrier, which may be too easy, the precursor alone first goes on depositing at 400 °C in rev-vdW-DF2. In rev-vdW-DF2 at 225 to 400 °C a dose converts or removes nearly all of the main solid in the one layer within reach, so with a deeper reach it might go on. Near or below the simulated amounts of SiCl*, DFT's layers rebuild the face or react, so their saturation is unsure, and a real face may go on reacting.", "RPBE": 0.0}, {"member": "SiH4 and then H2", "note": "Any metal from the precursor by itself grows at this compound face's rates, though it would soon cover the face, so such growth may be false. The precursor's carbon has no sink in the model's main runs, so any that stays shuts the face, and limits the growth by assumption. A lack of deposition by the precursor alone, or a window's upper end, is therefore no sign that it's stable. In the other limit, if its carbon can also become graphite with no barrier, which may be too easy, the precursor alone first goes on depositing at 400 °C in rev-vdW-DF2. Growth counts as self-limited at 625 to 650 °C in optB88-vdW, though it's unlimited at a lower temperature. Only thresholds tell the two apart, so it may still rise in step with the dose. In rev-vdW-DF2 at 225 to 400 °C a dose converts or removes nearly all of the main solid in the one layer within reach, so with a deeper reach it might go on. Near or below the simulated amounts of SiCl*, DFT's layers rebuild the face or react, so their saturation is unsure, and a real face may go on reacting.", "RPBE": 0.0}, {"member": "SiHCl3 and then H2", "note": "Any metal from the precursor by itself grows at this compound face's rates, though it would soon cover the face, so such growth may be false. The precursor's carbon has no sink in the model's main runs, so any that stays shuts the face, and limits the growth by assumption. A lack of deposition by the precursor alone, or a window's upper end, is therefore no sign that it's stable. In the other limit, if its carbon can also become graphite with no barrier, which may be too easy, the precursor alone first goes on depositing at 400 °C in rev-vdW-DF2. Up to 400 °C the film is etched as CoCl2 in only some functionals (275 to 400 °C in RPBE), so that may be their error. At 275 °C that gas's vapour pressure is about 1e-2 Pa in rev-vdW-DF2, 1e-6 Pa in r²SCAN+rVV10, 1e-3 Pa in optB88-vdW and 1e8 Pa in RPBE.", "rev-vdW-DF2": 0.0, "optB88-vdW": 0.0, "RPBE": 0.0}]}]}